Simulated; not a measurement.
{"material": "P-3m1 Mg₃Nb₆O₁₁(10-10) on I4/mcm BaTe₂(101)", "family": "junctions of semiconductors and insulators", "design": {"substrate": "BaTe2", "film": "Mg3Nb6O11", "fit": 1}, "method": "One abrupt interface between two stoichiometric slabs in vacuum, at 0 K, with the film strained to the substrate. Indices are on the axes of each space group's standard setting. Each crystal was relaxed beforehand in r²SCAN+rVV10 in VASP. The learned potential PET-MAD ranked its faces and endings, and with D3 chose the arrangement, and but for magnetic metals and some other magnets set the film's thinning and inner displacements and each slab's far face, which DFT holds as they are. r²SCAN+rVV10 in our DFT code (PAW, 480 eV, dipole correction) relaxed up to 6 Å on each side of the interface, and the same atoms of each slab alone, for up to three pairs of endings. The values are those of the pair with the highest work of separation less the cost of its two cuts, which is the potential's less what the bare slabs gain in DFT. Band edges are those of the unstrained bulk crystals in HSE06, plus any spin–orbit shift from r²SCAN in VASP, lined up by the atoms' potentials in each slab's middle, and followed to the interface along any field there.", "check_against_measurements": {"summary": "The valence offsets were compared with published measurements on 103 pairs, whatever face was measured, and the conduction offsets on 40, many of them derived from measured gaps. They were 0.91 and 0.93 eV off (root mean square). Half of the valence offsets were within 0.38 eV, but 19 missed by over 1 eV, and the worst by 3.9 eV. Sorted afterwards, those with a face that is said to be made neutral by a partly filled plane, or with a warning of a field, did no better than predicting no change, and those with a gap of over 6 eV were about 1.2 eV off. The work and the dipole are unchecked. About a fifth of the library was added after this comparison: most of its magnets, ordered alloys and semimetals, every crystal of over 24 atoms, and those with Pr, Nd or a noble gas.", "properties": {"valence offset": {"bar": "missed, with a mean error in a change of 0.92 eV, against a bar of 0.35 and 1.76 for predicting no change", "least_change_taken_as_resolved": "0.95 eV"}, "conduction offset": {"bar": "missed, with a mean error in a change of 0.70 eV, against a bar of 0.35 and 1.42 for predicting no change", "least_change_taken_as_resolved": "0.95 eV"}}}, "warnings": ["Nothing tests how far the two crystals would react in time, or whether this interface could be grown. Other faces, endings or oxygen contents can give very different values."], "caution": "Some of these results are doubtful; see the notes after them.", "substrate": {"formula": "BaTe2", "space_group": "I4/mcm", "lattice_lengths_A": [7.206, 7.206, 8.941], "face": "(101)", "cells_in_the_ending": 1, "outer_planes_before_relaxing": "Te, Ba at 0.6 Å, Te at 1.3 Å, Te at 2.8 Å", "on_the_relaxed_bare_face": "each element's outermost atom lies at a depth of 0.0 Å for Te and 0.7 Å for Ba", "hse06_gap_eV": 1.08, "r2scan_rvv10_gap_without_spin_orbit_coupling_eV": 0.75, "spin_orbit_coupling_included": true, "bare_ionisation_energy_eV": 4.32, "bare_electron_affinity_eV": 3.24}, "film": {"formula": "Mg3Nb6O11", "space_group": "P-3m1", "lattice_lengths_A": [6.031, 6.031, 7.445], "face": "(10-10)", "cells_in_the_ending": 1, "outer_planes_before_relaxing": "O, MgNbO₂ at 0.9 Å, Nb₂O₂ at 1.8 Å, MgO at 2.6 Å (the cut goes through a plane of O₂, and leaves it partly filled, with O)", "on_the_relaxed_bare_face": "each element's outermost atom lies at a depth of 0.0 Å for O, 1.0 Å for Nb and 1.0 Å for Mg", "note": "The lattice lengths are the unstrained crystal's, and the bare levels the strained film's.", "hse06_gap_eV": 1.18, "r2scan_rvv10_gap_without_spin_orbit_coupling_eV": 0.48, "spin_orbit_coupling_included": true, "bare_ionisation_energy_eV": 4.4, "bare_electron_affinity_eV": 3.21}, "fit": "2 cells of Mg₃Nb₆O₁₁(10-10) on 2 of BaTe₂(101), with [0001] along [010], in 82.8 Å² and 248 atoms; the film is strained by −3.2% and −4.8% in the plane and +3.8% along its normal", "values": {"valence_offset_eV": -0.68, "conduction_offset_eV": -0.57, "work_of_separation_J_per_m2": 1.48, "shortest_distance_across_A": 2.6, "interface_dipole_eV": -0.6, "alignment": "staggered (type II), with the lower conduction edge in Mg₃Nb₆O₁₁ and the higher valence edge in BaTe₂"}, "standard_errors": {"valence_offset_eV": 0.2, "conduction_offset_eV": 0.2, "interface_dipole_eV": 0.2}, "definitions": {"valence_offset_eV": "The film's valence edge less the substrate's.", "conduction_offset_eV": "The film's conduction edge less the substrate's.", "work_of_separation_J_per_m2": "The energy to part the interface into two relaxed slabs, with the film still strained.", "shortest_distance_across_A": "The shortest distance between an atom of the substrate and one of the film.", "interface_dipole_eV": "How far joining raises the film's levels against the substrate's, from where a common vacuum level puts them.", "standard_errors": "Rough allowances for tied endings, a field in a slab, charge in r²SCAN's bands or a semimetal's gap on the k-mesh. They aren't statistical, and leave out the method's own error."}, "search": ["the learned potential PET-MAD, with D3's dispersion, relaxed 32 placings, and has a work of separation of 1.64 J/m² for this one", "BaTe₂ ends, before relaxing and in one cell of its face, in Te, Ba at 0.6 Å, Te at 1.3 Å, Te at 2.8 Å", "Mg₃Nb₆O₁₁ ends, before relaxing and in one cell of its face, in O, MgNbO₂ at 0.9 Å, Nb₂O₂ at 1.8 Å, MgO at 2.6 Å (the cut goes through a plane of O₂, and leaves it partly filled, with O)"], "other_endings": [], "bonding": "shortest distance across 2.60 Å (O–Ba, the film's atom first); contacts within 1.17 times their covalent radii and 0.7 Å of both atoms' shortest: O–Ba 4.8 per nm² at 2.60–2.95 Å, Nb–Te 4.8 per nm² at 2.76–3.11 Å, Mg–Te 1.2 per nm² at 2.76 Å, Mg–Ba 1.2 per nm² at 3.52 Å", "structure": {"cell_A": [[3.83, 6.104, 0.0], [-9.727, 6.104, 0.0], [0.0, 0.0, 64.0]], "symbols": "Te Ba Te Te Ba Te Te Ba Te Te Ba Te Te Ba Te Te Ba Te Te Ba Te Te Ba Te Te Ba Te Te Ba Te Te Ba Te Te Ba Te Te Ba Te Te Ba Te Te Ba Te Te Ba Te O Mg O O Nb O O Nb Nb Mg O Nb Nb O O Nb O Mg O O O Mg O O Nb O O Nb Nb Mg O Nb Nb O O Nb O Mg O O O Mg O O Nb O O Nb Nb Mg O Nb Nb O O Nb O Mg O O O Mg O O Nb O O Nb Nb Mg O Nb Nb O O Nb O Mg O O O Mg O O Nb O O Nb Nb Mg O Nb Nb O O Nb O Mg O O O Mg O O Nb O O Nb Nb Mg O Nb Nb O O Nb O Mg O O O Mg O O Nb O O Nb Nb Mg O Nb Nb O O Nb O Mg O O O Mg O O Nb O O Nb Nb Mg O Nb Nb O O Nb O Mg O O O Mg O O Nb O O Nb Nb Mg O Nb Nb O O Nb O Mg O O O Mg O O Nb O O Nb Nb Mg O Nb Nb O O Nb O Mg O O", "substrate_atoms": 48, "positions_from_the_learned_potential_A": [[-5.57, 11.96, 7.47], [-5.39, 8.18, 8.2], [1.76, 4.55, 8.62], [-0.22, 3.31, 10.46], [-2.63, 5.92, 10.94], [-6.03, 6.91, 11.58], [-6.05, 9.21, 13.17], [0.29, 4.07, 13.8], [-8.83, 6.71, 14.44], [2.63, 5.69, 15.98], [-6.49, 8.33, 16.61], [-0.15, 3.18, 17.24], [-0.15, 5.51, 18.78], [-3.54, 6.48, 19.41], [-5.88, 9.11, 20.05], [-7.98, 8.1, 21.59], [-0.59, 4.63, 22.22], [2.8, 5.59, 22.85], [-3.97, 7.87, 24.5], [-7.32, 8.88, 24.89], [-0.19, 5.29, 25.87], [-1.78, 4.24, 27.94], [-4.84, 6.43, 28.36], [-7.56, 8.93, 28.24], [-2.62, 5.86, 7.47], [-2.44, 2.07, 8.2], [-5.02, 4.55, 8.62], [-3.17, 9.41, 10.46], [-9.41, 5.92, 10.94], [0.74, 6.91, 11.58], [-3.1, 3.11, 13.17], [-6.49, 4.07, 13.8], [-2.05, 6.71, 14.44], [-4.15, 5.69, 15.98], [-3.54, 2.22, 16.61], [-3.1, 9.29, 17.24], [-6.93, 5.51, 18.78], [-0.59, 0.37, 19.41], [-2.93, 3.01, 20.05], [-1.2, 8.1, 21.59], [-3.54, 10.73, 22.22], [-3.98, 5.59, 22.85], [-1.03, 1.81, 24.4], [-0.61, 8.82, 25.09], [-6.54, 5.53, 25.5], [-4.85, 10.44, 26.76], [2.53, 6.64, 27.81], [-1.69, 8.1, 28.53], [0.7, 6.7, 56.53], [-0.21, 2.32, 55.64], [0.86, 3.85, 55.87], [-1.76, 5.2, 55.48], [-4.69, 11.27, 55.53], [-1.86, 2.45, 54.69], [-9.1, 6.99, 54.74], [0.08, 5.61, 54.92], [-7.18, 10.01, 54.74], [-2.37, 4.2, 53.85], [1.93, 5.72, 53.91], [-5.9, 11.96, 53.07], [1.26, 7.47, 53.06], [-7.75, 9.04, 53.08], [-0.52, 4.51, 53.13], [-1.03, 6.29, 52.27], [-3.03, 3.19, 52.21], [0.34, 3.17, 52.02], [-0.67, 1.53, 52.0], [-6.54, 11.05, 51.21], [0.76, 6.48, 51.2], [-7.53, 6.75, 50.34], [-6.53, 8.38, 50.39], [0.7, 3.67, 50.17], [2.58, 6.66, 50.13], [-9.14, 6.98, 49.28], [-1.76, 2.35, 49.28], [2.53, 4.06, 49.33], [0.24, 5.47, 49.34], [0.07, 2.66, 48.48], [-0.45, 7.24, 48.48], [1.44, 7.37, 47.64], [3.71, 5.95, 47.63], [-0.46, 4.44, 47.69], [-7.83, 9.07, 47.69], [1.39, 4.76, 46.84], [-0.56, 1.65, 46.79], [-2.06, 4.67, 46.62], [-3.07, 3.05, 46.58], [0.77, 6.47, 45.77], [-6.53, 11.05, 45.78], [-0.24, 2.17, 44.92], [0.77, 3.8, 44.97], [-1.74, 5.19, 44.75], [-4.72, 11.24, 44.71], [-1.85, 2.4, 43.86], [-9.06, 6.93, 43.86], [0.09, 5.58, 43.91], [-7.05, 10.05, 43.91], [-2.36, 4.18, 43.06], [1.98, 5.71, 43.06], [-5.86, 11.94, 42.21], [1.28, 7.48, 42.21], [-7.75, 9.02, 42.27], [-0.53, 4.49, 42.27], [-1.05, 6.29, 41.42], [-2.99, 3.18, 41.37], [0.37, 3.14, 41.2], [-0.64, 1.52, 41.16], [-6.53, 11.05, 40.35], [0.77, 6.47, 40.36], [-7.53, 6.75, 39.5], [-6.53, 8.38, 39.55], [0.7, 3.67, 39.33], [2.58, 6.66, 39.29], [-9.14, 6.98, 38.44], [-1.76, 2.35, 38.44], [2.53, 4.06, 38.49], [0.24, 5.47, 38.49], [0.07, 2.66, 37.64], [-0.45, 7.24, 37.64], [1.44, 7.37, 36.79], [3.71, 5.95, 36.79], [-0.46, 4.44, 36.85], [-7.83, 9.07, 36.85], [1.39, 4.76, 36.0], [-0.56, 1.65, 35.95], [-2.06, 4.67, 35.78], [-3.07, 3.05, 35.74], [0.72, 6.51, 34.92], [-6.49, 11.05, 34.95], [-0.29, 2.2, 34.09], [0.76, 3.81, 34.17], [-1.77, 5.24, 33.9], [-4.65, 11.22, 33.87], [-1.89, 2.38, 33.02], [-9.05, 6.92, 33.12], [0.08, 5.57, 33.07], [-7.05, 10.09, 33.09], [-7.26, 7.28, 32.29], [1.98, 5.79, 32.37], [-5.88, 12.09, 31.46], [1.25, 7.41, 31.27], [-7.86, 9.05, 31.57], [-0.52, 4.45, 31.47], [-1.03, 6.17, 30.35], [-7.92, 6.29, 30.66], [0.32, 3.12, 30.3], [-0.66, 1.41, 30.29], [0.86, 6.12, 29.79], [-4.16, 9.75, 56.53], [-5.07, 5.38, 55.64], [-4.01, 6.9, 55.87], [-6.63, 8.25, 55.48], [0.18, 8.22, 55.53], [-6.72, 5.5, 54.69], [-4.24, 3.94, 54.74], [-4.78, 8.66, 54.92], [-2.31, 6.96, 54.74], [-7.24, 7.25, 53.85], [-2.93, 8.77, 53.91], [-1.04, 8.9, 53.07], [-3.61, 10.53, 53.06], [-2.89, 5.99, 53.08], [-5.38, 7.56, 53.13], [-5.89, 9.34, 52.27], [-7.89, 6.25, 52.21], [-4.52, 6.22, 52.02], [-5.53, 4.58, 52.0], [-1.68, 8.0, 51.21], [-4.1, 9.54, 51.2], [-2.67, 3.7, 50.34], [-1.66, 5.33, 50.39], [-4.17, 6.72, 50.17], [-2.29, 9.71, 50.13], [-4.28, 3.93, 49.28], [-6.63, 5.4, 49.28], [-2.34, 7.11, 49.33], [-4.62, 8.53, 49.34], [-4.8, 5.71, 48.48], [-5.31, 10.29, 48.48], [-3.43, 10.42, 47.64], [-1.15, 9.0, 47.63], [-5.32, 7.49, 47.69], [-2.96, 6.02, 47.69], [-3.48, 7.81, 46.84], [-5.43, 4.71, 46.79], [-6.92, 7.72, 46.62], [-7.94, 6.1, 46.58], [-4.1, 9.52, 45.77], [-1.67, 8.0, 45.78], [-5.1, 5.22, 44.92], [-4.09, 6.85, 44.97], [-6.6, 8.24, 44.75], [0.14, 8.18, 44.71], [-6.71, 5.45, 43.86], [-4.19, 3.88, 43.86], [-4.77, 8.63, 43.91], [-2.19, 7.0, 43.91], [-7.23, 7.23, 43.06], [-2.88, 8.76, 43.06], [-0.99, 8.89, 42.21], [-3.58, 10.53, 42.21], [-2.89, 5.96, 42.27], [-5.4, 7.54, 42.27], [-5.91, 9.34, 41.42], [-7.86, 6.23, 41.37], [-4.49, 6.2, 41.2], [-5.5, 4.57, 41.16], [-1.67, 8.0, 40.35], [-4.1, 9.53, 40.36], [-2.67, 3.7, 39.5], [-1.66, 5.33, 39.55], [-4.17, 6.72, 39.33], [-2.29, 9.71, 39.29], [-4.28, 3.93, 38.44], [-6.63, 5.4, 38.44], [-2.34, 7.11, 38.49], [-4.62, 8.53, 38.49], [-4.8, 5.71, 37.64], [-5.31, 10.29, 37.64], [-3.43, 10.42, 36.79], [-1.15, 9.0, 36.79], [-5.32, 7.49, 36.85], [-2.96, 6.02, 36.85], [-3.48, 7.81, 36.0], [-5.43, 4.71, 35.95], [-6.92, 7.72, 35.78], [-7.94, 6.1, 35.74], [-4.06, 9.52, 34.92], [-1.7, 8.04, 34.87], [-5.12, 5.13, 34.19], [-4.12, 6.76, 33.93], [-6.56, 8.28, 33.95], [0.11, 8.22, 33.81], [-6.6, 5.49, 32.96], [-4.23, 3.97, 32.9], [-4.74, 8.67, 33.05], [-2.16, 7.04, 32.94], [-2.33, 4.15, 32.21], [-2.86, 8.81, 32.11], [-1.01, 8.95, 31.1], [-3.63, 10.56, 31.19], [-2.86, 5.93, 31.36], [-5.46, 7.61, 31.43], [-6.03, 9.31, 30.55], [-2.96, 3.14, 30.59], [-4.75, 5.82, 31.78], [-5.5, 4.78, 30.37], [-4.31, 9.47, 29.72]], "relaxed_positions_A": [[-5.57, 11.96, 7.47], [-5.39, 8.18, 8.2], [1.76, 4.55, 8.62], [-0.22, 3.31, 10.46], [-2.63, 5.92, 10.94], [-6.03, 6.91, 11.58], [-6.05, 9.21, 13.17], [0.29, 4.07, 13.8], [-8.83, 6.71, 14.44], [2.63, 5.69, 15.98], [-6.49, 8.33, 16.61], [-0.15, 3.18, 17.24], [-0.15, 5.51, 18.78], [-3.54, 6.48, 19.41], [-5.88, 9.11, 20.05], [-7.98, 8.1, 21.59], [-0.59, 4.63, 22.22], [2.8, 5.59, 22.85], [-3.91, 7.86, 24.49], [-7.27, 8.88, 24.89], [-0.22, 5.27, 25.82], [-1.82, 4.28, 27.9], [-4.77, 6.66, 28.31], [-7.64, 8.97, 28.24], [-2.62, 5.86, 7.47], [-2.44, 2.07, 8.2], [-5.02, 4.55, 8.62], [-3.17, 9.41, 10.46], [-9.41, 5.92, 10.94], [0.74, 6.91, 11.58], [-3.1, 3.11, 13.17], [-6.49, 4.07, 13.8], [-2.05, 6.71, 14.44], [-4.15, 5.69, 15.98], [-3.54, 2.22, 16.61], [-3.1, 9.29, 17.24], [-6.93, 5.51, 18.78], [-0.59, 0.37, 19.41], [-2.93, 3.01, 20.05], [-1.2, 8.1, 21.59], [-3.54, 10.73, 22.22], [-3.98, 5.59, 22.85], [-1.0, 1.84, 24.39], [-0.57, 8.87, 25.06], [-6.59, 5.52, 25.56], [-4.95, 10.57, 26.89], [2.39, 6.75, 27.78], [-1.59, 8.06, 28.44], [0.71, 6.65, 56.49], [-0.21, 2.27, 55.6], [0.86, 3.8, 55.83], [-1.76, 5.15, 55.45], [-4.68, 11.22, 55.5], [-1.86, 2.4, 54.65], [-9.1, 6.94, 54.7], [0.08, 5.56, 54.88], [-7.18, 9.96, 54.7], [-2.37, 4.15, 53.82], [1.93, 5.67, 53.87], [-5.9, 11.9, 53.03], [1.26, 7.42, 53.02], [-7.75, 8.99, 53.04], [-0.52, 4.46, 53.09], [-1.02, 6.23, 52.23], [-3.03, 3.14, 52.17], [0.34, 3.12, 51.98], [-0.67, 1.48, 51.96], [-6.54, 11.0, 51.17], [0.77, 6.43, 51.16], [-7.53, 6.7, 50.3], [-6.53, 8.33, 50.35], [0.7, 3.61, 50.13], [2.58, 6.61, 50.09], [-9.14, 6.93, 49.24], [-1.76, 2.3, 49.24], [2.53, 4.0, 49.29], [0.25, 5.42, 49.3], [0.07, 2.6, 48.44], [-0.45, 7.19, 48.44], [1.44, 7.31, 47.6], [3.72, 5.9, 47.59], [-0.45, 4.39, 47.65], [-7.83, 9.02, 47.65], [1.39, 4.71, 46.8], [-0.56, 1.6, 46.75], [-2.06, 4.62, 46.58], [-3.07, 2.99, 46.54], [0.77, 6.42, 45.73], [-6.53, 11.0, 45.74], [-0.24, 2.12, 44.88], [0.77, 3.75, 44.93], [-1.73, 5.14, 44.71], [-4.72, 11.19, 44.67], [-1.84, 2.35, 43.82], [-9.06, 6.88, 43.82], [0.1, 5.53, 43.87], [-7.05, 10.0, 43.88], [-2.36, 4.13, 43.02], [1.98, 5.66, 43.02], [-5.86, 11.89, 42.18], [1.28, 7.42, 42.17], [-7.75, 8.96, 42.23], [-0.53, 4.44, 42.23], [-1.04, 6.24, 41.38], [-2.99, 3.13, 41.33], [0.38, 3.09, 41.16], [-0.64, 1.47, 41.12], [-6.53, 11.0, 40.31], [0.77, 6.42, 40.32], [-7.53, 6.7, 39.46], [-6.53, 8.33, 39.51], [0.7, 3.61, 39.29], [2.58, 6.61, 39.25], [-9.14, 6.93, 38.4], [-1.76, 2.3, 38.4], [2.53, 4.0, 38.45], [0.25, 5.42, 38.45], [0.07, 2.6, 37.6], [-0.45, 7.19, 37.6], [1.44, 7.31, 36.75], [3.72, 5.9, 36.75], [-0.45, 4.39, 36.81], [-7.83, 9.02, 36.81], [1.39, 4.71, 35.96], [-0.56, 1.6, 35.91], [-2.06, 4.62, 35.74], [-3.07, 2.99, 35.7], [0.73, 6.46, 34.91], [-6.49, 10.99, 34.93], [-0.27, 2.12, 34.03], [0.76, 3.74, 34.13], [-1.77, 5.18, 33.88], [-4.65, 11.17, 33.84], [-1.9, 2.34, 33.02], [-9.05, 6.83, 33.07], [0.08, 5.5, 33.05], [-7.06, 10.03, 33.08], [-7.26, 7.2, 32.24], [1.99, 5.74, 32.36], [-5.87, 11.96, 31.39], [1.16, 7.35, 31.31], [-7.86, 8.95, 31.57], [-0.52, 4.35, 31.47], [-1.0, 6.05, 30.32], [-7.92, 6.23, 30.61], [0.31, 2.98, 30.35], [-0.75, 1.34, 30.38], [0.86, 6.07, 29.77], [-4.16, 9.7, 56.49], [-5.07, 5.32, 55.6], [-4.01, 6.85, 55.83], [-6.63, 8.2, 55.45], [0.18, 8.17, 55.5], [-6.72, 5.45, 54.65], [-4.24, 3.88, 54.7], [-4.78, 8.61, 54.88], [-2.31, 6.9, 54.7], [-7.24, 7.2, 53.82], [-2.93, 8.72, 53.87], [-1.04, 8.85, 53.03], [-3.61, 10.47, 53.02], [-2.89, 5.94, 53.04], [-5.38, 7.51, 53.09], [-5.89, 9.29, 52.23], [-7.89, 6.19, 52.17], [-4.52, 6.17, 51.98], [-5.53, 4.53, 51.96], [-1.68, 7.95, 51.17], [-4.1, 9.48, 51.16], [-2.67, 3.65, 50.3], [-1.66, 5.27, 50.35], [-4.17, 6.67, 50.13], [-2.29, 9.66, 50.09], [-4.28, 3.88, 49.24], [-6.63, 5.35, 49.24], [-2.34, 7.06, 49.29], [-4.62, 8.47, 49.3], [-4.79, 5.66, 48.44], [-5.31, 10.24, 48.44], [-3.43, 10.37, 47.6], [-1.15, 8.95, 47.59], [-5.32, 7.44, 47.65], [-2.96, 5.97, 47.65], [-3.48, 7.76, 46.8], [-5.43, 4.65, 46.75], [-6.92, 7.67, 46.58], [-7.93, 6.05, 46.54], [-4.1, 9.47, 45.73], [-1.67, 7.95, 45.74], [-5.1, 5.17, 44.88], [-4.09, 6.8, 44.93], [-6.6, 8.19, 44.71], [0.15, 8.13, 44.67], [-6.71, 5.4, 43.82], [-4.19, 3.83, 43.82], [-4.77, 8.58, 43.87], [-2.19, 6.95, 43.88], [-7.23, 7.18, 43.02], [-2.88, 8.71, 43.02], [-0.99, 8.84, 42.18], [-3.58, 10.48, 42.17], [-2.89, 5.91, 42.23], [-5.39, 7.49, 42.23], [-5.91, 9.29, 41.38], [-7.86, 6.18, 41.33], [-4.49, 6.15, 41.16], [-5.5, 4.52, 41.12], [-1.66, 7.95, 40.31], [-4.1, 9.47, 40.32], [-2.67, 3.65, 39.46], [-1.66, 5.27, 39.51], [-4.17, 6.67, 39.29], [-2.29, 9.66, 39.25], [-4.28, 3.88, 38.4], [-6.63, 5.35, 38.4], [-2.34, 7.06, 38.45], [-4.62, 8.47, 38.45], [-4.79, 5.66, 37.6], [-5.31, 10.24, 37.6], [-3.43, 10.37, 36.75], [-1.15, 8.95, 36.75], [-5.32, 7.44, 36.81], [-2.96, 5.97, 36.81], [-3.48, 7.76, 35.96], [-5.43, 4.65, 35.91], [-6.92, 7.67, 35.74], [-7.93, 6.05, 35.7], [-4.06, 9.47, 34.9], [-1.69, 7.98, 34.87], [-5.12, 5.13, 34.15], [-4.07, 6.75, 33.91], [-6.55, 8.21, 33.91], [0.11, 8.21, 33.81], [-6.6, 5.42, 32.92], [-4.24, 3.94, 32.89], [-4.73, 8.61, 33.02], [-2.12, 6.99, 32.94], [-2.35, 4.1, 32.17], [-2.85, 8.75, 32.08], [-1.08, 8.97, 31.0], [-3.62, 10.46, 31.1], [-2.83, 5.9, 31.33], [-5.45, 7.55, 31.44], [-6.05, 9.26, 30.51], [-3.01, 3.09, 30.58], [-4.73, 5.78, 31.72], [-5.47, 4.76, 30.31], [-4.28, 9.22, 29.71]], "largest_force_eV_per_A": 0.053}, "notes_on_the_results": {"warnings": ["The slab of BaTe₂ carries a field, by which its levels are put 0.26 eV lower at the interface than in its middle. The values are less sure for that.", "Alone, the slab of BaTe₂ has states deep in its gap, as a face that isn't fully reconstructed does. Its bare levels, the dipole and the work may therefore be far from a real surface's, and so may the line-up where the crystals hardly bond.", "In the slab of Mg₃Nb₆O₁₁, the elements' potentials have shifted from the bulk's by amounts that differ by 0.29 eV, and their mean places its edges.", "Mg₃Nb₆O₁₁'s bare levels, and so the dipole, are those of its partly filled plane, and may be far from a real surface's. So may the line-up, where the crystals hardly bond.", "In r²SCAN's narrower gaps the two crystals' bands overlap, so charge that passes between them may make the offsets too small.", "The joined cell has rearranged, moving an atom of Mg in Mg₃Nb₆O₁₁ by 1.5 Å, and another search could end elsewhere.", "Alone, the slab of BaTe₂ has rearranged, moving an atom of Te by 1.9 Å. Its bare levels are that slab's, and the work is measured against it."]}, "run_times": ["structure search with the learned potential PET-MAD and D3 (248 atoms): 534 s on 16 vCPUs (AMD EPYC).", "r²SCAN+rVV10 potentials and edges of a bulk crystal in our DFT code, 2 runs (6 to 20 atoms): 6 to 13 s each on 16 vCPUs (AMD EPYC, Intel Xeon).", "HSE06 band edges of a bulk crystal in our DFT code, 2 runs (6 to 20 atoms): 12 to 25 s each on 16 vCPUs (AMD EPYC).", "r²SCAN+rVV10 relaxation of a slab in our DFT code, 3 runs (48 to 248 atoms): 51 to 3,609 s each on 16 vCPUs (AMD EPYC, Intel Xeon).", "r²SCAN+rVV10 single point of a slab in our DFT code, 3 runs (48 to 248 atoms): 32 to 539 s each on 16 vCPUs (AMD EPYC, Intel Xeon)."]}